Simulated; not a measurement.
{"formula": "Ca2AlOsO6", "space_group": "P2_1/c", "property": "Bader charges", "method": {"name": "r²SCAN, with Bader's analysis of the density", "program": "our DFT code", "known_error": "In our tests on over 100 crystals, our DFT code's and VASP's mean charges of an element differed by 0.01 e in the median, and by about 0.3 e at most, in perchlorates, where our DFT code's match a calculation with all the electrons."}, "notes": ["A Bader charge is not an oxidation state: in a salt it's usually smaller, and in an alloy it also counts how the atoms share the space.", "Our own script averages the atoms' charges, and gives any maximum of the density on a bond between two like atoms of a non-metal or metalloid to those atoms.", "The values leave out spin–orbit coupling.", "The remaining notes are on the crystal's structure and ground state.", "The magnetic orders were compared without spin–orbit coupling, which is strong on Os, and can change which is lowest.", "r²SCAN can choose the wrong magnetic order, or give one to a crystal that really has none."], "caution": "The crystal's structure or ground state is in some doubt; see the notes after the results.", "structure": {"cell": {"a": 5.316, "b": 5.381, "c": 9.225, "beta": 125.13}, "sites": [["Ca", "4e", 0.2414, 0.0407, 0.7494], ["Al", "2a", 0, 0, 0], ["Os", "2d", 0.5, 0, 0.5], ["O", "4e", 0.1675, 0.2137, 0.4623], ["O", "4e", 0.2493, 0.7067, 0.4621], ["O", "4e", 0.3183, 0.0156, 0.2457]], "relaxed_in": "r²SCAN", "starting_structure": "a guess, made by putting other elements into another crystal's structure, and relaxing or resizing it with learned potentials"}, "values": {"mean_charges_e": {"Ca": 1.6, "Al": 2.6, "Os": 2.32, "O": -1.35}, "mean_basin_volumes_Å3": {"Ca": 11.0, "Al": 3.2, "Os": 10.5, "O": 12.0}}, "ground_state": {"method": "r²SCAN", "program": "our DFT code", "energy_above_hull_meV_per_atom": 0, "magnetic_order": "antiferromagnetic"}, "notes_on_the_results": {"notes": ["The remaining notes are on the crystal's structure and ground state.", "Without a U, the gap in r²SCAN of a compound with moments on an open d shell can be several times too narrow."]}, "run_times": {"this_property": ["Our DFT code, r²SCAN single point with Bader charges (20 atoms, 200 k-points, spin-polarised): 76 s on 16 vCPUs (Intel Xeon)."]}}